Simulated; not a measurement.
{"title": "Electromigration barriers: the divacancy in Pt2Si", "crystal": {"formula": "Pt2Si", "structure": "space group I4/mmm", "space group": "I4/mmm (139)", "r²SCAN conventional cell's edges in Å, and its angles": [3.944, 3.944, 5.959, 90.0, 90.0, 90.0]}, "method": "Plane-wave PAW DFT in our DFT code, in a periodic cell of 96 sites, at the perfect crystal's lattice at 0 K, with no spin–orbit coupling or zero-point energy. The learned potential PET-MAD proposed the starting structures, and gives none of the values. Structures and vibrations are r²SCAN's, without spin, with 0.25 eV of Gaussian smearing and k-points about 0.20 Å⁻¹ apart. Energies are single points on an interpolated mesh that is three times as fine, extrapolated from 0.15 eV of smearing to none, each with a search for lower electronic and magnetic states at 0.40 Å⁻¹. PBEsol and RPBE take those structures, scaled to their own volumes of the crystal. The smooth cutoff's middle is 570 eV in r²SCAN and 360 eV in the others. Each energy is corrected to zero pressure, by r²SCAN's stress and bulk modulus. The vibrations of form 2 and the saddle of hop 1 were run separately, in 55 minutes on an H100, and aren't among its listed runs.", "lab_check": "This method missed its lab check. The main method differed from the measured values of 12 energies of vacancies' formation and migration by 12% on average; 5 elements' activation energies of self-diffusion by 3% on average; 5 elements' diffusion coefficients at high temperatures by a factor of 6.9 on average (all too low); 7 tracers' activation energies in compounds by 27% on average (5 too high); and 4 tracers' diffusion coefficients in compounds by a factor of 110 on average (all too low). Those are in Al, Co, Cu, Mo, MoSi2, Ni2Si, Ni3Al, NiAl, TiAl and W, and we found no firm value for Ru, Rh or Ir. Only the compounds' tracers were outside our limits. Compounds were taken as exactly stoichiometric, though a slight excess of one element can move their energies by more than these misses.", "our_tests": "In r²SCAN, in five or six crystals of high symmetry, cells of over twice the size moved 24 single defects' formation energies by 2% on average (0.13 eV at most), and 10 vacancies' barriers by 2% (0.08 eV). One of those cells' 9 searches for an interstitial missed its lowest form, by 0.2 eV. Denser k-points moved such energies by under 1% on average, and prefactors by up to threefold. A second search, on another potential, repeated 20 of 20 defects' barriers, and VASP's single points differed on 13 by under 1% on average (0.04 eV at most). A search can still miss a lower form or route. ", "about": "As this defect travels it carries 1 Pt atom the other way and 1 Si atom the other way. A migration barrier is the highest saddle of the lowest route found on which the defect advances without end, over the lowest form that has the same atoms, which needn't lie on that route. How much it carries depends on its number too, so the activation energy adds its formation energy, with atoms taken from or given to the bulk. That is an effective energy at 300 °C, with the chemical potentials that the bulk's single defects set at the exact composition. Rates are from classical harmonic transition-state theory, with the forms in equilibrium with each other, and are poor for barriers under about 0.15 eV. All methods use r²SCAN's vibrations of all the free atoms, in which any mode under 1.0 THz counts as that, but for a saddle's unstable one. Diffusion is that of a walk on the listed hops. A hop with no prefactor of its own takes that of r²SCAN's limiting one, and a form with no vibrations of its own takes the entropy of r²SCAN's lowest. The walk's count of parallel paths can be threefold off. The temperatures stand for a working chip, an accelerated test and the hottest step in making its wiring, at zero pressure. The current's force isn't calculated here. Lengths are in Å, volumes in Å³, charges in e and moments in μB. Bader charges are rough, and are left out where the program found their basins unstable.", "search": {"about": "The potential tried hops of near atoms of either element into an empty site, and of two in a chain where one alone fell back. The defect had to stay within about 5 Å across, with at most three further misplaced atoms or empty sites. It sought no saddle over 7 eV. r²SCAN screened the likely hops by single points, and refined the lowest routes by climbing-image elastic bands.", "on the potential": {"forms": 86, "elastic bands": 520}, "in r²SCAN": {"single points": 22, "relaxations": 5, "elastic bands": 4}}, "effective formation energy of its lowest form, eV": {"r²SCAN": 2.31, "PBEsol": 2.6, "RPBE": 2.06, "spread": "0.54 eV, or 23% of their mean size"}, "binding energy of form 1 against its parts far apart (Si vacancy and Pt vacancy), in eV, positive if bound": {"r²SCAN": 0.01, "PBEsol": -0.01, "RPBE": 0.03}, "supercell": [[0.0, 0.0, -11.9184], [-7.8876, 7.8876, 5.9592], [7.8876, 7.8876, -5.9592]], "perfect crystal, in r²SCAN": {"Si": {"mean Bader charge": 1.6, "mean Bader volume": 7.7}, "Pt": {"mean Bader charge": -0.8, "mean Bader volume": 19.3}}, "forms, with energies over each method's lowest": [{"form": 1, "energy, eV": {"r²SCAN": 0.0, "PBEsol": 0.0, "RPBE": 0.0}, "in r²SCAN": {"parts": [{"part": "Si vacancy", "neighbours": {"Pt": "7 at 2.41, 1 at 2.44"}, "neighbours in the perfect cell": {"Pt": "8 at 2.47"}, "neighbours' mean Bader charges": {"Pt": -0.71}}, {"part": "Pt vacancy", "neighbours": {"Si": "2 at 2.39, 2 at 2.40", "Pt": "4 at 2.72, 1 at 2.99, 1 at 3.02"}, "neighbours in the perfect cell": {"Si": "4 at 2.47", "Pt": "4 at 2.79, 2 at 2.98"}, "neighbours' mean Bader charges": {"Si": 1.52, "Pt": -0.89}}], "the parts' distances from each other": [4.89], "structure": {"elements, in order": "Si31Pt63", "positions": [[-1.9715, 2.0471, -8.9067], [-0.0276, 0.0341, -5.9123], [1.9445, 1.9686, -8.9281], [3.9444, 3.9436, -11.9184], [5.9158, 5.9359, -14.8979], [-3.8435, 3.9227, -5.9397], [-1.9718, 5.8297, -8.9077], [-0.1001, 3.9226, -5.9398], [1.9385, 5.8977, -8.9272], [3.9711, 7.9219, -11.8723], [-0.0323, 0.0324, -0.0491], [1.9195, 1.9757, -2.9887], [3.9353, 3.9437, -5.9594], [5.9153, 5.9549, -8.9385], [-5.9315, 5.9339, -2.9881], [-3.946, 7.8721, -5.9695], [-1.9718, 9.8528, -8.9376], [-3.9323, 3.9169, -0.0526], [-1.9721, 5.8775, -2.9782], [0.0018, 7.8725, -5.9692], [2.0239, 9.8635, -8.9479], [-0.0109, 3.917, -0.0527], [1.9876, 5.9336, -2.9882], [3.9757, 7.9198, -6.0078], [-5.8826, 5.8975, 2.9913], [-3.9422, 7.8811, 0.0095], [-1.9717, 9.8598, -2.9796], [-0.0004, 11.8315, -5.9588], [-0.002, 7.8812, 0.0092], [2.0004, 9.8561, -2.9687], [0.0091, 11.831, -0.0004], [-0.0525, 2.015, -7.4282], [-0.0443, 1.9754, -4.4324], [-5.9123, 7.8779, 1.5022], [1.9349, 3.9339, -7.4343], [-3.9552, 9.8605, -1.4859], [3.9324, 5.9106, -10.4151], [-1.9719, 11.8353, -4.4615], [5.916, 7.9175, -13.3927], [-0.012, 13.8244, -7.4334], [-3.9456, 5.919, -4.4609], [-1.9719, 3.9035, -4.4272], [-1.9722, 7.8605, -7.4474], [-0.0518, 5.8563, -7.4292], [-1.972, 3.9174, -1.5139], [-0.0457, 1.9823, -1.5414], [0.002, 5.9191, -4.4609], [1.9611, 3.9521, -4.479], [1.9744, 7.8867, -7.4601], [3.9284, 5.9067, -7.4577], [3.9879, 9.863, -10.3914], [5.9151, 7.9161, -10.3834], [-0.01, 1.9782, -10.4388], [-5.9319, 7.8975, -4.4896], [1.9832, 3.9526, -1.5102], [-3.9475, 9.8517, -7.4588], [3.9529, 5.9311, -4.4883], [-1.9717, 11.8348, 1.4883], [5.9153, 7.9194, -7.4943], [0.0149, 13.7943, -1.4985], [-5.9274, 7.8902, -1.4691], [-3.9472, 5.9154, -1.5], [-3.95, 9.8557, -4.4703], [-1.972, 7.8859, -4.4644], [-1.9717, 11.8347, -7.4492], [0.0036, 9.8519, -7.4585], [-3.934, 5.8925, 1.478], [-1.9711, 3.9371, 1.4767], [-1.9722, 7.8864, -1.4907], [0.0029, 5.9153, -1.5005], [0.0065, 9.8558, -4.4702], [1.988, 7.8977, -4.4897], [1.9609, 11.8403, -7.4693], [3.9892, 9.8697, -7.5004], [-0.0096, 5.8933, -10.4401], [1.9632, 3.9338, -10.4417], [1.9833, 7.8901, -1.4695], [3.9559, 5.9368, -13.3926], [3.9545, 9.866, -4.4798], [5.9158, 7.911, -4.4657], [-5.9188, 7.8866, 4.4583], [-3.8921, 5.8559, -7.4299], [-3.9507, 9.859, 1.4982], [-1.9721, 7.8689, 1.5089], [-1.9718, 11.8352, -1.4955], [0.0116, 9.8604, -1.4859], [0.0109, 13.7983, -4.4553], [1.9811, 11.8214, -4.4825], [0.007, 9.8591, -10.4202], [1.9685, 7.8783, -10.4164], [2.0095, 11.8211, -1.4751], [3.9971, 9.9027, -13.3874], [-0.0091, 13.8186, -10.4477], [1.9829, 11.8399, -10.4378]]}}}, {"form": 2, "energy, eV": {"r²SCAN": 0.05, "PBEsol": 0.04, "RPBE": 0.04}, "in r²SCAN": {"parts": ["Si vacancy", "Pt vacancy"], "the parts' distances from each other": [4.65], "its vibrations' entropy over form 1's, with thermal expansion, in k": 0.1, "its share of these defects at 300 °C": 0.46}}, {"form": 3, "energy, eV": {"r²SCAN": 0.24, "PBEsol": 0.22, "RPBE": 0.16}, "in r²SCAN": {"parts": ["Si vacancy", "Pt vacancy"], "the parts' distances from each other": [2.47]}}, {"form": 4, "energy, eV": {"r²SCAN": 0.88, "PBEsol": 0.76, "RPBE": 0.83}, "in r²SCAN": {"parts": ["Si vacancy", "Si vacancy", "Si on Pt's site"], "the parts' distances from each other, from an antisite's lattice site": [3.94, 2.47, 2.47], "other atoms far off any site, with that distance": [["Si", 0.68]]}}], "hops, with energies likewise": [{"hop": 1, "from form": 3, "to form": 3, "moves": ["Pt goes 2.61 Å along about ⟨110⟩, from Pt's site to Pt's site"], "saddle, eV": {"r²SCAN": 0.97, "PBEsol": 0.9, "RPBE": 0.85}, "r²SCAN Vineyard prefactor from form 1, THz": 90.0}, {"hop": 2, "from form": 3, "to form": 4, "moves": ["Si goes 2.04 Å, from Si's site to Pt's site"], "saddle, eV": {"r²SCAN": 1.02, "PBEsol": 0.92, "RPBE": 0.95}, "r²SCAN Vineyard prefactor from form 1, THz": 31.0}, {"hop": 3, "from form": 3, "to form": 3, "moves": ["Pt goes 2.85 Å along about ⟨001⟩, from Pt's site to Pt's site"], "saddle, eV": {"r²SCAN": 1.07, "PBEsol": 1.0, "RPBE": 0.94}}, {"hop": 4, "from form": 3, "to form": 3, "moves": ["Si goes 3.9 Å along about ⟨111⟩, from Si's site to Si's site"], "saddle, eV": {"r²SCAN": 1.39, "PBEsol": 1.24, "RPBE": 1.28}, "r²SCAN Vineyard prefactor from form 1, THz": 290.0}], "directions": {"in the basal plane": {"the hops in one period of r²SCAN's route, each in some orientation and sense": [2, 2, 1, 1], "limiting hop": {"r²SCAN": 2, "PBEsol": 2, "RPBE": 2}, "migration barrier, eV": {"r²SCAN": 1.02, "PBEsol": 0.92, "RPBE": 0.95, "spread": "0.10 eV, or 11% of their mean size"}, "form 1 isn't on this route, whose barrier from its own lowest form is, in eV": {"r²SCAN": 0.78, "PBEsol": 0.69, "RPBE": 0.78}, "activation energy, with its formation, eV": {"r²SCAN": 3.34, "PBEsol": 3.52, "RPBE": 3.01, "spread": "0.51 eV, or 15% of their mean size"}, "r²SCAN migration volume": -2.7, "rates": {"r²SCAN unstable mode, i THz": 2.6, "r²SCAN Vineyard prefactor from form 1, in the fixed cell, THz": 31.0, "prefactor with thermal expansion, as used, THz": 9.7, "log10 of the passages over one such saddle each way, per second, over the number of defects in the lowest form": {"100 °C": {"r²SCAN": -0.8, "PBEsol": 0.6, "RPBE": 0.2, "spread": 1.4}, "300 °C": {"r²SCAN": 4.0, "PBEsol": 4.9, "RPBE": 4.7, "spread": 0.9}, "400 °C": {"r²SCAN": 5.3, "PBEsol": 6.1, "RPBE": 5.9, "spread": 0.8}}}, "log10 of the defect's own diffusion coefficient at 300 °C, in cm²/s": {"r²SCAN": -12.0, "PBEsol": -11.1, "RPBE": -11.3}, "limiting saddle, in r²SCAN": {"moving atoms": [{"element": "Si", "off the straight line": 0.12, "neighbours": {"Pt": "1 at 2.30, 2 at 2.40"}, "Bader charge": 1.34, "Bader volume": 12.2}], "structure": {"elements, in order": "Si31Pt63", "positions": [[-0.0401, 0.0638, -6.0293], [1.9066, 1.9753, -8.9364], [3.9519, 3.9411, -11.9205], [5.9157, 5.9568, -14.9078], [-3.8922, 3.9357, -5.9816], [-1.9725, 4.5256, -8.2407], [-1.9719, 1.9581, -2.9608], [-0.0516, 3.9356, -5.9816], [1.9428, 5.9225, -8.9595], [3.984, 7.9515, -11.9886], [-0.0081, 0.0038, 0.0396], [1.9583, 1.9635, -2.9813], [3.9341, 3.9425, -5.9638], [5.9157, 5.9213, -8.9477], [-5.9022, 5.9085, -2.9796], [-3.9085, 7.8622, -5.9881], [-1.9719, 9.8145, -8.9488], [-3.9578, 3.9405, 0.0483], [-1.9719, 5.9109, -2.9575], [-0.0354, 7.862, -5.9882], [1.9855, 9.8511, -8.9405], [0.014, 3.9404, 0.0482], [1.9585, 5.9085, -2.9796], [3.9519, 7.8914, -5.9198], [-5.8867, 5.9226, 2.959], [-3.9342, 7.8822, 0.0349], [-1.9718, 9.8561, -2.9781], [-0.0081, 11.8286, -5.9613], [-0.0095, 7.8823, 0.0349], [2.0373, 9.8629, -2.9772], [0.0098, 11.8301, -0.0046], [-0.1396, 2.0787, -7.5204], [-0.0171, 1.9758, -4.481], [-5.9357, 7.8985, 1.4704], [1.953, 3.9448, -7.4661], [-3.9571, 9.8549, -1.4905], [3.9493, 5.9348, -10.4524], [-1.9719, 11.8314, -4.4731], [5.9157, 7.9428, -13.4695], [0.0022, 13.8065, -7.4606], [-3.9257, 5.9065, -4.4776], [-1.9719, 3.9391, -4.4388], [-1.9719, 7.8378, -7.4928], [-0.0959, 5.8319, -7.5066], [-1.9719, 3.929, -1.4519], [0.0046, 1.9598, -1.471], [-0.018, 5.9065, -4.4777], [1.9482, 3.9411, -4.4845], [1.9476, 7.8595, -7.4404], [3.9336, 5.9172, -7.4504], [3.9608, 9.8634, -10.4402], [5.9157, 7.8952, -10.4456], [-0.0264, 1.9628, -10.4109], [-5.8991, 7.8752, -4.4659], [1.9665, 3.9367, -1.4791], [-3.9431, 9.85, -7.4578], [3.9341, 5.9059, -4.464], [-1.9719, 11.8283, 1.4956], [5.9157, 7.8794, -7.4334], [0.0102, 13.8048, -1.4911], [-5.9345, 7.9058, -1.4963], [-3.9435, 5.9124, -1.4648], [-3.9455, 9.8475, -4.4691], [-1.9719, 7.8806, -4.4629], [-1.9719, 11.829, -7.4687], [-0.0007, 9.85, -7.4578], [-3.9201, 5.9219, 1.5049], [-1.972, 3.9205, 1.4552], [-1.9719, 7.8861, -1.4739], [-0.0002, 5.9125, -1.4649], [0.0017, 9.8475, -4.4692], [1.9552, 7.8752, -4.466], [1.9773, 11.8243, -7.4382], [3.9391, 9.8474, -7.4301], [-0.0236, 5.9219, -10.4138], [1.9881, 3.9434, -10.4204], [1.9908, 7.9059, -1.4964], [3.9416, 5.9189, -13.4199], [3.9702, 9.8503, -4.4517], [5.9157, 7.9172, -4.4443], [-5.8916, 7.8598, 4.4782], [-3.8484, 5.8322, -7.5063], [-3.9567, 9.8663, 1.4938], [-1.9719, 7.8662, 1.5068], [-1.9719, 11.8318, -1.4907], [0.0134, 9.855, -1.4906], [-0.0054, 13.8224, -4.4931], [1.9557, 11.831, -4.4611], [0.013, 9.8663, -10.4246], [1.9919, 7.8984, -10.4481], [1.9909, 11.8324, -1.5068], [4.0837, 9.9667, -13.4797], [0.0097, 13.7935, -10.4232], [1.9956, 11.8287, -10.4436]]}}}, "along c": {"the hops in one period of r²SCAN's route, each in some orientation and sense": [4, 1, 3], "limiting hop": {"r²SCAN": 4, "PBEsol": 4, "RPBE": 4}, "migration barrier, eV": {"r²SCAN": 1.39, "PBEsol": 1.24, "RPBE": 1.28, "spread": "0.15 eV, or 12% of their mean size"}, "form 1 isn't on this route, whose barrier from its own lowest form is, in eV": {"r²SCAN": 1.15, "PBEsol": 1.02, "RPBE": 1.11}, "activation energy, with its formation, eV": {"r²SCAN": 3.71, "PBEsol": 3.84, "RPBE": 3.34, "spread": "0.50 eV, or 14% of their mean size"}, "r²SCAN migration volume": -4.5, "rates": {"r²SCAN unstable mode, i THz": 3.4, "r²SCAN Vineyard prefactor from form 1, in the fixed cell, THz": 290.0, "prefactor with thermal expansion, as used, THz": 41.0, "log10 of the passages over one such saddle each way, per second, over the number of defects in the lowest form": {"100 °C": {"r²SCAN": -5.2, "PBEsol": -3.1, "RPBE": -3.6, "spread": 2.1}, "300 °C": {"r²SCAN": 1.4, "PBEsol": 2.7, "RPBE": 2.4, "spread": 1.3}, "400 °C": {"r²SCAN": 3.2, "PBEsol": 4.3, "RPBE": 4.0, "spread": 1.1}}}, "log10 of the defect's own diffusion coefficient at 300 °C, in cm²/s": {"r²SCAN": -14.0, "PBEsol": -12.6, "RPBE": -13.0}, "limiting saddle, in r²SCAN": {"moving atoms": [{"element": "Si", "off the straight line": 0.97, "neighbours": {"Pt": "1 at 2.35, 2 at 2.61, 2 at 2.82, 1 at 3.13", "Si": "2 at 2.72"}, "Bader charge": 0.87, "Bader volume": 13.3}], "structure": {"elements, in order": "Si31Pt63", "positions": [[-0.0204, 0.0357, -5.9879], [1.936, 1.9924, -8.9101], [3.9399, 3.9424, -11.9192], [5.925, 5.9501, -14.9028], [-3.9549, 3.9318, -5.9526], [-1.9596, 5.9265, -8.9452], [-1.9368, 2.0089, -3.0439], [-1.6971, 3.6678, -7.4487], [1.9498, 5.8802, -8.8847], [3.9793, 7.9098, -11.9725], [-0.0169, 0.025, 0.0465], [1.947, 1.9889, -3.0261], [3.9095, 3.9345, -5.9546], [5.9172, 5.9196, -8.938], [-5.8922, 5.8964, -2.9696], [-3.9573, 7.8913, -5.9552], [-1.9646, 9.8457, -8.939], [-3.8817, 3.9088, 0.0547], [-1.9368, 5.8537, -3.0343], [-0.0056, 7.8149, -5.95], [1.9848, 9.8275, -8.9249], [-0.0368, 3.9087, 0.0643], [1.9529, 5.8728, -3.0228], [3.9868, 7.9067, -5.916], [-5.9193, 5.9292, 2.9756], [-3.9244, 7.864, -0.01], [-1.9599, 9.8548, -2.9807], [0.0047, 11.8194, -5.9582], [0.0321, 7.8747, -0.0139], [2.0445, 9.8651, -2.9888], [0.0138, 11.8241, 0.0001], [-0.0348, 2.0067, -7.4487], [0.0025, 2.0009, -4.5352], [-5.9133, 7.8838, 1.4646], [1.9378, 3.9355, -7.4076], [-3.9383, 9.8469, -1.489], [3.9432, 5.9163, -10.4286], [-1.9679, 11.8274, -4.4694], [5.924, 7.9219, -13.4496], [0.0125, 13.7979, -7.4499], [-3.9316, 5.9028, -4.4866], [-1.9243, 3.9262, -4.6533], [-1.9772, 7.8639, -7.4307], [-0.1114, 5.747, -7.3968], [-1.9585, 3.9305, -1.4899], [-0.0059, 1.9779, -1.4898], [0.0012, 5.8586, -4.5147], [1.9425, 3.9281, -4.5099], [1.9562, 7.842, -7.4148], [3.9535, 5.9205, -7.4247], [3.9544, 9.8437, -10.4516], [5.916, 7.8848, -10.4443], [-0.029, 1.9694, -10.3627], [-5.912, 7.8852, -4.4442], [1.9604, 3.9304, -1.4827], [-3.9501, 9.8553, -7.4626], [3.952, 5.9075, -4.4694], [-1.9665, 11.826, 1.4898], [5.9292, 7.8993, -7.4561], [0.0042, 13.8096, -1.4762], [-5.9073, 7.8793, -1.4898], [-3.9123, 5.8842, -1.4898], [-3.9503, 9.8614, -4.4526], [-1.9737, 7.8799, -4.4667], [-1.9672, 11.8289, -7.4568], [0.0032, 9.8318, -7.4339], [-3.9308, 5.9036, 1.5071], [-1.9541, 3.8963, 1.6734], [-1.9494, 7.864, -1.5129], [0.0138, 5.8949, -1.489], [0.0164, 9.8431, -4.4695], [1.9841, 7.8754, -4.4695], [1.9954, 11.809, -7.4259], [3.9647, 9.846, -7.4497], [0.0159, 5.9052, -10.4056], [1.9747, 3.9436, -10.4129], [2.0177, 7.9035, -1.524], [3.9391, 5.9062, -13.4326], [4.001, 9.8584, -4.424], [5.9315, 7.9169, -4.429], [-5.9292, 7.9012, 4.4694], [-3.9116, 5.8835, -7.449], [-3.9334, 9.8435, 1.4765], [-1.9521, 7.8794, 1.4759], [-1.9693, 11.8268, -1.482], [0.0277, 9.8563, -1.505], [-0.0019, 13.8097, -4.4862], [1.9797, 11.8332, -4.4721], [0.0127, 9.8469, -10.4286], [1.9889, 7.8707, -10.4286], [1.9956, 11.8368, -1.5083], [4.1126, 9.9709, -13.4603], [0.0161, 13.7928, -10.4155], [1.9802, 11.8116, -10.4146]]}}}}, "for reference, copper's vacancy, calculated alike": {"migration barrier, eV": {"r²SCAN": 0.81, "PBEsol": 0.82, "RPBE": 0.69}, "activation energy, with its formation, eV": {"r²SCAN": 1.96, "PBEsol": 2.07, "RPBE": 1.68}}, "doubts": ["Some of these results are doubtful; see the notes after them."], "notes_on_the_results": {"doubts": ["The potential's search left paths untried or unsettled that might be lower."]}, "run_times": ["r²SCAN relaxation of the crystal, and its stresses in each functional, in our DFT code (3 atoms): 110 s on 16 vCPUs (AMD EPYC).", "r²SCAN relaxation in our DFT code (96 atoms): 26 s on 16 vCPUs (AMD EPYC).", "r²SCAN single point, with a search for lower electronic states, in our DFT code (96 atoms): 532 s on 16 vCPUs (AMD EPYC).", "PBEsol single point, with a search for lower electronic states, in our DFT code (96 atoms): 194 s on 16 vCPUs (AMD EPYC).", "RPBE single point, with a search for lower electronic states, in our DFT code (96 atoms): 178 s on 16 vCPUs (AMD EPYC).", "r²SCAN vibrations in our DFT code, 5 runs (94 to 96 atoms): 18 to 1,007 s each on one H200.", "search for forms and paths on a learned potential (94 atoms): 6,845 s on 16 vCPUs (AMD EPYC).", "r²SCAN single points on proposed structures in our DFT code, 4 runs (94 atoms): 21 to 24 s each on one H200.", "r²SCAN relaxation in our DFT code, 5 runs (94 atoms): 13 to 19 s each on one H200.", "r²SCAN climbing-image elastic band in our DFT code, 4 runs (94 atoms): 28 to 62 s each on one H200.", "r²SCAN single point, with a search for lower electronic states, in our DFT code, 8 runs (94 atoms): 19 to 31 s each on one H200.", "PBEsol single point, with a search for lower electronic states, in our DFT code, 8 runs (94 atoms): 12 to 27 s each on one H200.", "RPBE single point, with a search for lower electronic states, in our DFT code, 8 runs (94 atoms): 13 to 19 s each on one H200."]}